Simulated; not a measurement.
{"material": "I-42d CuGaTe₂(110) on Fm-3m CaSe(100)", "family": "junctions of semiconductors and insulators", "design": {"substrate": "CaSe", "film": "CuGaTe2", "fit": 1}, "method": "One abrupt interface between two stoichiometric slabs in vacuum, at 0 K, with the film strained to the substrate. Indices are on the axes of each space group's standard setting. Each crystal was relaxed beforehand in r²SCAN+rVV10 in VASP. The learned potential PET-MAD ranked its faces and endings, and with D3 chose the arrangement, and but for magnetic metals and some other magnets set the film's thinning and inner displacements and each slab's far face, which DFT holds as they are. r²SCAN+rVV10 in our DFT code (PAW, 480 eV, dipole correction) relaxed up to 6 Å on each side of the interface, and the same atoms of each slab alone, for up to three pairs of endings. The values are those of the pair with the highest work of separation less the cost of its two cuts, which is the potential's less what the bare slabs gain in DFT. Band edges are those of the unstrained bulk crystals in HSE06, plus any spin–orbit shift from r²SCAN in VASP, lined up by the atoms' potentials in each slab's middle, and followed to the interface along any field there.", "check_against_measurements": {"summary": "The valence offsets were compared with published measurements on 103 pairs, whatever face was measured, and the conduction offsets on 40, many of them derived from measured gaps. They were 0.91 and 0.93 eV off (root mean square). Half of the valence offsets were within 0.38 eV, but 19 missed by over 1 eV, and the worst by 3.9 eV. Sorted afterwards, those with a face that is said to be made neutral by a partly filled plane, or with a warning of a field, did no better than predicting no change, and those with a gap of over 6 eV were about 1.2 eV off. The work and the dipole are unchecked. About a fifth of the library was added after this comparison: most of its magnets, ordered alloys and semimetals, every crystal of over 24 atoms, and those with Pr, Nd or a noble gas.", "properties": {"valence offset": {"bar": "missed, with a mean error in a change of 0.92 eV, against a bar of 0.35 and 1.76 for predicting no change", "least_change_taken_as_resolved": "0.95 eV"}, "conduction offset": {"bar": "missed, with a mean error in a change of 0.70 eV, against a bar of 0.35 and 1.42 for predicting no change", "least_change_taken_as_resolved": "0.95 eV"}}}, "known_limit": "Our DFT code often warns that a k-mesh, which is shifted off Γ, lacks the crystal's symmetry. For 107 bulk crystals with that warning, the HSE06 gaps were within 0.1 eV of VASP's. Its effect on the slabs is untested.", "warnings": ["Nothing tests how far the two crystals would react in time, or whether this interface could be grown. Other faces, endings or oxygen contents can give very different values."], "substrate": {"formula": "CaSe", "space_group": "Fm-3m", "lattice_lengths_A": [5.92, 5.92, 5.92], "face": "(100)", "cells_in_the_ending": 1, "outer_planes_before_relaxing": "CaSe, CaSe at 3.0 Å", "on_the_relaxed_bare_face": "each element's outermost atom lies at a depth of 0.0 Å for Se and 0.1 Å for Ca", "hse06_gap_eV": 2.85, "r2scan_rvv10_gap_without_spin_orbit_coupling_eV": 2.46, "spin_orbit_coupling_included": true, "bare_ionisation_energy_eV": 5.03, "bare_electron_affinity_eV": 2.19}, "film": {"formula": "CuGaTe2", "space_group": "I-42d", "lattice_lengths_A": [6.003, 6.003, 11.971], "face": "(110)", "cells_in_the_ending": 1, "outer_planes_before_relaxing": "CuGaTe₂, CuGaTe₂ at 2.2 Å", "on_the_relaxed_bare_face": "each element's outermost atom lies at a depth of 0.0 Å for Te, 0.9 Å for Ga and 0.9 Å for Cu", "note": "The lattice lengths are the unstrained crystal's, and the bare levels the strained film's.", "hse06_gap_eV": 1.2, "r2scan_rvv10_gap_without_spin_orbit_coupling_eV": 0.78, "spin_orbit_coupling_included": true, "bare_ionisation_energy_eV": 5.0, "bare_electron_affinity_eV": 3.8}, "fit": "2 cells of CuGaTe₂(110) on 6 of CaSe(100), with [1-10] along [011], in 105.2 Å² and 172 atoms; the film is strained by +4.9% and −1.4% in the plane and −1.8% along its normal", "values": {"valence_offset_eV": 1.43, "conduction_offset_eV": -0.22, "work_of_separation_J_per_m2": 0.4, "shortest_distance_across_A": 2.54, "interface_dipole_eV": 1.39, "alignment": "straddling (type I), with the lower conduction edge in CuGaTe₂ and the higher valence edge in CuGaTe₂"}, "standard_errors": {}, "definitions": {"valence_offset_eV": "The film's valence edge less the substrate's.", "conduction_offset_eV": "The film's conduction edge less the substrate's.", "work_of_separation_J_per_m2": "The energy to part the interface into two relaxed slabs, with the film still strained.", "shortest_distance_across_A": "The shortest distance between an atom of the substrate and one of the film.", "interface_dipole_eV": "How far joining raises the film's levels against the substrate's, from where a common vacuum level puts them."}, "search": ["the learned potential PET-MAD, with D3's dispersion, relaxed 32 placings, and has a work of separation of 0.44 J/m² for this one", "CaSe ends, before relaxing and in one cell of its face, in CaSe, CaSe at 3.0 Å", "CuGaTe₂ ends, before relaxing and in one cell of its face, in CuGaTe₂, CuGaTe₂ at 2.2 Å"], "other_endings": [], "bonding": "shortest distance across 2.54 Å (Cu–Se, the film's atom first); contacts within 1.17 times their covalent radii and 0.7 Å of both atoms' shortest: Cu–Se 1.9 per nm² at 2.54–2.59 Å, Ga–Se 1.9 per nm² at 2.66–2.68 Å, Te–Ca 3.8 per nm² at 3.00–3.09 Å", "structure": {"cell_A": [[8.373, 0.0, 0.0], [0.0, 12.559, 0.0], [0.0, 0.0, 56.0]], "symbols": "Ca Se Ca Se Ca Se Ca Se Ca Se Ca Se Ca Se Ca Se Ca Se Ca Se Ca Se Ca Se Ca Se Ca Se Ca Se Ca Se Ca Se Ca Se Ca Se Ca Se Ca Se Ca Se Ca Se Ca Se Ca Se Ca Se Ca Se Ca Se Ca Se Ca Se Ca Se Ca Se Ca Se Ca Se Ca Se Ca Se Ca Se Ca Se Ca Se Ca Se Ca Se Ca Se Te Cu Ga Te Te Cu Ga Te Te Cu Ga Te Te Cu Ga Te Te Cu Ga Te Te Cu Ga Te Te Cu Ga Te Te Cu Ga Te Te Cu Ga Te Te Cu Ga Te Te Cu Ga Te Te Cu Ga Te Te Cu Ga Te Te Cu Ga Te Te Cu Ga Te Te Cu Ga Te Te Cu Ga Te Te Cu Ga Te Te Cu Ga Te Te Cu Ga Te Te Cu Ga Te Te Cu Ga Te", "substrate_atoms": 84, "positions_from_the_learned_potential_A": [[0.0, 12.56, 7.32], [2.09, 2.09, 7.21], [2.09, 2.09, 10.17], [8.37, 12.56, 10.21], [0.0, 0.0, 13.15], [2.09, 2.09, 13.15], [2.09, 2.09, 16.11], [0.0, 0.0, 16.11], [0.0, 0.0, 19.07], [2.09, 2.09, 19.07], [2.09, 2.09, 22.07], [8.37, 0.04, 22.0], [0.05, 12.46, 24.9], [2.1, 2.07, 25.2], [0.0, 4.19, 7.32], [2.09, 6.28, 7.21], [2.09, 6.28, 10.17], [8.37, 4.19, 10.21], [0.0, 4.19, 13.15], [2.09, 6.28, 13.15], [2.09, 6.28, 16.11], [0.0, 4.19, 16.11], [0.0, 4.19, 19.07], [2.09, 6.28, 19.07], [2.09, 6.3, 22.02], [8.37, 4.17, 22.12], [0.0, 4.17, 25.07], [2.08, 6.44, 25.12], [0.0, 8.37, 7.32], [2.09, 10.46, 7.21], [2.09, 10.47, 10.17], [8.37, 8.37, 10.21], [0.0, 8.37, 13.15], [2.09, 10.47, 13.15], [2.09, 10.47, 16.11], [0.0, 8.37, 16.11], [0.0, 8.37, 19.07], [2.09, 10.47, 19.07], [2.09, 10.45, 21.98], [0.01, 8.35, 22.0], [8.32, 8.51, 24.92], [2.11, 10.41, 24.83], [4.19, 12.56, 7.32], [6.28, 2.09, 7.21], [6.28, 2.09, 10.17], [4.18, 12.56, 10.21], [4.19, 0.0, 13.15], [6.28, 2.09, 13.15], [6.28, 2.09, 16.11], [4.19, 0.0, 16.11], [4.19, 0.0, 19.07], [6.28, 2.09, 19.07], [6.28, 2.08, 22.0], [4.19, 0.04, 21.99], [4.14, 12.45, 24.88], [6.28, 2.01, 25.45], [4.19, 4.19, 7.32], [6.28, 6.28, 7.21], [6.28, 6.28, 10.17], [4.18, 4.19, 10.21], [4.19, 4.19, 13.15], [6.28, 6.28, 13.15], [6.28, 6.28, 16.11], [4.19, 4.19, 16.11], [4.19, 4.19, 19.07], [6.28, 6.28, 19.07], [6.28, 6.3, 22.04], [4.19, 4.17, 22.13], [4.19, 4.19, 25.09], [6.3, 6.4, 24.99], [4.19, 8.37, 7.32], [6.28, 10.46, 7.21], [6.28, 10.47, 10.17], [4.18, 8.37, 10.21], [4.19, 8.37, 13.15], [6.28, 10.47, 13.15], [6.28, 10.47, 16.11], [4.19, 8.37, 16.11], [4.19, 8.37, 19.07], [6.28, 10.47, 19.07], [6.28, 10.46, 21.98], [4.18, 8.34, 21.99], [4.24, 8.48, 24.89], [6.27, 10.47, 24.82], [4.2, 11.57, 48.54], [6.34, 0.21, 47.87], [1.97, 0.18, 47.88], [8.32, 11.56, 48.79], [6.19, 2.28, 46.46], [0.02, 10.26, 46.57], [0.01, 3.76, 46.41], [6.39, 8.57, 46.36], [0.03, 11.67, 44.4], [2.09, 0.66, 44.36], [6.25, 0.68, 44.35], [4.13, 11.64, 44.28], [6.21, 8.52, 42.31], [4.17, 10.08, 42.26], [4.18, 3.8, 42.26], [6.32, 2.23, 42.2], [4.23, 11.65, 40.23], [6.27, 0.66, 40.17], [2.08, 0.66, 40.17], [8.31, 11.66, 40.12], [6.21, 2.24, 38.14], [4.17, 3.8, 38.09], [4.18, 10.08, 38.09], [6.32, 8.51, 38.04], [0.04, 11.65, 36.06], [2.08, 0.66, 36.0], [6.27, 0.66, 36.01], [4.12, 11.66, 35.95], [6.21, 8.52, 33.97], [4.17, 10.08, 33.92], [4.18, 3.8, 33.92], [6.32, 2.23, 33.87], [4.23, 11.6, 31.89], [6.28, 0.59, 31.88], [2.08, 0.62, 31.83], [8.31, 11.59, 31.77], [6.22, 2.28, 29.96], [8.34, 10.08, 29.67], [4.18, 10.09, 29.69], [6.32, 8.51, 29.47], [0.08, 11.88, 27.84], [2.0, 0.99, 27.48], [6.37, 0.82, 27.77], [4.11, 12.03, 27.88], [0.02, 5.29, 48.54], [2.16, 6.49, 47.87], [6.16, 6.46, 47.88], [4.13, 5.28, 48.79], [2.0, 8.56, 46.46], [4.2, 3.98, 46.57], [4.2, 10.04, 46.41], [2.21, 2.29, 46.36], [4.21, 5.39, 44.4], [6.28, 6.94, 44.36], [2.06, 6.96, 44.35], [8.31, 5.36, 44.28], [2.03, 2.24, 42.31], [8.36, 3.8, 42.26], [8.36, 10.08, 42.26], [2.13, 8.51, 42.2], [0.04, 5.38, 40.23], [2.08, 6.94, 40.17], [6.27, 6.94, 40.17], [4.12, 5.38, 40.12], [2.03, 8.52, 38.14], [8.36, 10.08, 38.09], [8.36, 3.8, 38.09], [2.13, 2.23, 38.04], [4.23, 5.38, 36.06], [6.27, 6.94, 36.0], [2.08, 6.94, 36.01], [8.31, 5.38, 35.95], [2.03, 2.24, 33.97], [8.36, 3.8, 33.92], [8.36, 10.08, 33.92], [2.13, 8.51, 33.87], [0.07, 5.51, 32.01], [2.07, 7.11, 31.69], [6.27, 7.02, 31.76], [4.09, 5.49, 31.89], [2.03, 8.53, 29.51], [4.16, 3.74, 30.09], [0.01, 3.75, 30.08], [2.13, 2.26, 29.76], [4.29, 5.1, 27.99], [6.21, 6.72, 27.52], [2.18, 6.47, 27.71], [8.28, 5.24, 27.96]], "relaxed_positions_A": [[0.0, 12.56, 7.32], [2.09, 2.09, 7.21], [2.09, 2.09, 10.17], [8.37, 12.56, 10.21], [0.0, 0.0, 13.15], [2.09, 2.09, 13.15], [2.09, 2.09, 16.11], [0.0, 0.0, 16.11], [0.0, 0.0, 19.07], [2.09, 2.09, 19.07], [2.09, 2.09, 22.09], [8.37, 0.03, 21.98], [0.04, 12.46, 24.9], [2.1, 2.07, 25.18], [0.0, 4.19, 7.32], [2.09, 6.28, 7.21], [2.09, 6.28, 10.17], [8.37, 4.19, 10.21], [0.0, 4.19, 13.15], [2.09, 6.28, 13.15], [2.09, 6.28, 16.11], [0.0, 4.19, 16.11], [0.0, 4.19, 19.07], [2.09, 6.28, 19.07], [2.09, 6.3, 22.04], [8.37, 4.17, 22.1], [0.0, 4.17, 25.07], [2.08, 6.43, 25.08], [0.0, 8.37, 7.32], [2.09, 10.46, 7.21], [2.09, 10.47, 10.17], [8.37, 8.37, 10.21], [0.0, 8.37, 13.15], [2.09, 10.47, 13.15], [2.09, 10.47, 16.11], [0.0, 8.37, 16.11], [0.0, 8.37, 19.07], [2.09, 10.47, 19.07], [2.09, 10.45, 21.99], [0.01, 8.35, 21.98], [8.33, 8.5, 24.93], [2.11, 10.4, 24.83], [4.19, 12.56, 7.32], [6.28, 2.09, 7.21], [6.28, 2.09, 10.17], [4.18, 12.56, 10.21], [4.19, 0.0, 13.15], [6.28, 2.09, 13.15], [6.28, 2.09, 16.11], [4.19, 0.0, 16.11], [4.19, 0.0, 19.07], [6.28, 2.09, 19.07], [6.28, 2.08, 22.04], [4.19, 0.04, 21.98], [4.15, 12.45, 24.89], [6.28, 2.02, 25.4], [4.19, 4.19, 7.32], [6.28, 6.28, 7.21], [6.28, 6.28, 10.17], [4.18, 4.19, 10.21], [4.19, 4.19, 13.15], [6.28, 6.28, 13.15], [6.28, 6.28, 16.11], [4.19, 4.19, 16.11], [4.19, 4.19, 19.07], [6.28, 6.28, 19.07], [6.28, 6.3, 22.05], [4.19, 4.18, 22.1], [4.19, 4.19, 25.08], [6.3, 6.39, 24.98], [4.19, 8.37, 7.32], [6.28, 10.46, 7.21], [6.28, 10.47, 10.17], [4.18, 8.37, 10.21], [4.19, 8.37, 13.15], [6.28, 10.47, 13.15], [6.28, 10.47, 16.11], [4.19, 8.37, 16.11], [4.19, 8.37, 19.07], [6.28, 10.47, 19.07], [6.28, 10.46, 21.99], [4.18, 8.35, 21.98], [4.23, 8.47, 24.91], [6.26, 10.47, 24.81], [4.21, 11.57, 48.56], [6.34, 0.21, 47.89], [1.97, 0.18, 47.9], [8.32, 11.56, 48.81], [6.19, 2.28, 46.47], [0.02, 10.26, 46.58], [0.01, 3.76, 46.42], [6.4, 8.57, 46.38], [0.03, 11.67, 44.42], [2.09, 0.66, 44.37], [6.25, 0.68, 44.36], [4.13, 11.64, 44.3], [6.22, 8.52, 42.32], [4.18, 10.08, 42.27], [4.18, 3.8, 42.27], [6.32, 2.24, 42.22], [4.23, 11.66, 40.24], [6.27, 0.66, 40.19], [2.09, 0.66, 40.19], [8.31, 11.66, 40.14], [6.22, 2.24, 38.16], [4.18, 3.8, 38.11], [4.18, 10.08, 38.1], [6.32, 8.51, 38.05], [0.05, 11.66, 36.08], [2.08, 0.66, 36.02], [6.27, 0.66, 36.02], [4.12, 11.66, 35.97], [6.22, 8.52, 33.99], [4.18, 10.08, 33.94], [4.18, 3.8, 33.94], [6.32, 2.24, 33.88], [4.23, 11.6, 31.91], [6.28, 0.58, 31.89], [2.08, 0.62, 31.84], [8.32, 11.59, 31.78], [6.22, 2.28, 29.97], [8.35, 10.07, 29.69], [4.19, 10.09, 29.71], [6.32, 8.52, 29.46], [0.09, 11.87, 27.84], [1.99, 1.0, 27.48], [6.38, 0.81, 27.79], [4.1, 12.04, 27.89], [0.02, 5.29, 48.56], [2.16, 6.49, 47.89], [6.16, 6.46, 47.9], [4.14, 5.28, 48.81], [2.0, 8.56, 46.47], [4.21, 3.98, 46.58], [4.2, 10.04, 46.42], [2.21, 2.29, 46.38], [4.22, 5.39, 44.42], [6.28, 6.94, 44.37], [2.07, 6.96, 44.36], [8.32, 5.37, 44.3], [2.03, 2.24, 42.32], [8.36, 3.8, 42.27], [8.36, 10.08, 42.27], [2.14, 8.51, 42.22], [0.05, 5.38, 40.24], [2.08, 6.94, 40.19], [6.27, 6.94, 40.19], [4.12, 5.38, 40.14], [2.03, 8.52, 38.16], [8.36, 10.08, 38.11], [8.36, 3.8, 38.1], [2.14, 2.24, 38.05], [4.23, 5.38, 36.08], [6.27, 6.94, 36.02], [2.09, 6.94, 36.02], [8.31, 5.38, 35.97], [2.03, 2.24, 33.99], [8.36, 3.8, 33.94], [8.36, 10.08, 33.94], [2.14, 8.51, 33.88], [0.07, 5.5, 32.01], [2.07, 7.09, 31.71], [6.27, 7.02, 31.77], [4.1, 5.49, 31.9], [2.03, 8.53, 29.54], [4.17, 3.74, 30.1], [0.02, 3.75, 30.09], [2.14, 2.28, 29.77], [4.31, 5.1, 27.98], [6.21, 6.73, 27.54], [2.19, 6.47, 27.74], [8.28, 5.25, 27.96]], "largest_force_eV_per_A": 0.052}, "run_times": ["structure search with the learned potential PET-MAD and D3 (172 atoms): 282 s on 16 vCPUs (AMD EPYC).", "r²SCAN+rVV10 potentials and edges of a bulk crystal in our DFT code, 2 runs (2 to 8 atoms): 8 to 9 s each on 16 vCPUs (AMD EPYC).", "HSE06 band edges of a bulk crystal in our DFT code, 2 runs (2 to 8 atoms): 5 to 24 s each on 16 vCPUs (AMD EPYC, Intel Xeon).", "r²SCAN+rVV10 relaxation of a slab in our DFT code, 3 runs (84 to 172 atoms): 69 to 650 s each on 16 vCPUs (Intel Xeon).", "r²SCAN+rVV10 single point of a slab in our DFT code, 3 runs (84 to 172 atoms): 115 to 647 s each on 16 vCPUs (Intel Xeon)."]}